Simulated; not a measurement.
{"formula": "CaNiZn", "space_group": "P6_3/mmc", "property": "plasma frequency and Fermi velocity", "method": {"name": "r²SCAN", "program": "The DFT code and BoltzTraP2 26.3.1", "known_error": "In our tests on 28 metals, its plasma frequencies missed the measured ones by 13% in the median and were mostly too high, most of all in the magnets Fe and FeSn, at 1.7 and 2.6 times the measured."}, "notes": ["BoltzTraP2 interpolated the bands from 6171 irreducible k-points. The sums over the Fermi surface are at 300 K, without spin–orbit coupling. The plasma frequency is Drude's, unscreened. All electrons are taken to have one mean free path λ, which isn't calculated. Correlations that make electrons heavier are left out."], "caution": "The crystal's structure or ground state is in some doubt; see the notes after the results.", "structure": {"cell": {"a": 4.12, "c": 7.972}, "sites": [["Ca", "2a", 0, 0, 0], ["Ni", "2c", "1/3", "2/3", 0.25], ["Zn", "2d", "1/3", "2/3", 0.75]], "relaxed_in": "r²SCAN", "starting_structure": "a guess, made by putting other elements into a known structure and scaling its cell"}, "values": {"plasma_frequency_eV": 5.35, "rms_fermi_velocity_1e5_m_per_s": 6.78, "resistivity_times_mean_free_path_1e-16_ohm_m2": 12.0, "lowest_plasma_frequency_eV": 3.95, "highest_plasma_frequency_eV": 5.93, "resistivity_times_mean_free_path_along_best_axis_1e-16_ohm_m2": 9.87, "resistivity_times_mean_free_path_along_worst_axis_1e-16_ohm_m2": 20.8}, "ground_state": {"method": "r²SCAN", "program": "dft", "energy_above_hull_meV_per_atom": 72, "magnetic_order": "none"}, "notes_on_the_results": {"notes": ["The plasma frequency is 5.93 eV in the ab plane and 3.95 along c, with a root mean square of 5.35. On their own k-mesh, these sums have 0.47 states per eV and atom at the Fermi level.", "The resistivity times λ is 9.87 × 10⁻¹⁶ Ω m² in the ab plane and 20.8 along c, with a harmonic mean of 12.0.", "The remaining notes are on the crystal's structure and ground state.", "Another structure of this formula, one built by analogy with a form of CaPdZn, in space group Pnma, lies 35 meV per atom below the crystal."]}, "run_times": {"this_property": ["r²SCAN single point with band energies, 2 runs (6 atoms, 500 k-points): 12 s (bands at 64 k-points) and 13 s (bands at 150 k-points) on 4 vCPUs (Intel Xeon).", "r²SCAN single point with band energies, 11 runs (6 atoms, 500 k-points): from 4 s (bands at 364 k-points) to 36 s (bands at 2,057 k-points) on 16 vCPUs, summing to 2.3 min.", "BoltzTraP2, band interpolation and Boltzmann transport, 5 runs (6 atoms, 5 bands): from 10 s (150 irreducible k-points) to 51 s (2,208 irreducible k-points) on 4 vCPUs (AMD EPYC), summing to 97 s.", "BoltzTraP2, band interpolation and Boltzmann transport (6 atoms, 5 bands, 6,171 irreducible k-points): 4.0 min on 32 vCPUs (AMD EPYC).", "Together these used 2.9 vCPU-hours."]}}